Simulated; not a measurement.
{"property": "segregation of a dopant, solute or vacancy to a planar fault", "host": "Cu", "host_structure": "fcc", "fault": "top of the slip by 1/2[1 -1 0] on (1 1 0)", "guest": "La on a site of Cu", "series": ["Guests on sites of Cu at the top of the slip by 1/2[1 -1 0] on (1 1 0) in fcc Cu"], "definition": "A segregation energy is that of the cell with the guest at a site, less that with it at the reference, 10.8 Å from the fault's middle. A negative one means that the fault binds the guest. The crystal has slipped by 0.50 of the vector, where its energy is highest, so a negative one lowers the barrier to slip.", "method": "r²SCAN, with plane waves and PAW, in a fixed periodic cell of 136 sites, in which the faults lie 22 Å apart and the guest 8.8 Å from its images. The learned potential PET-MAD, which knows no charge, relaxed 15 starts, with the guest or its neighbours pushed off each site. r²SCAN relaxed every atom, from each ideal site, keeping each start's symmetry, with each atomic plane's centre held sideways. The plane waves faded out smoothly about a cutoff of 450 eV, with Gaussian smearing of 0.2 eV, and energies are taken to zero width. It was relaxed on 4×4×1 k-points, and its energy is on 7×7×2. The DFT code's search for lower electronic states ran on each final structure, on the coarser mesh, and included magnetic ones. PBEsol and RPBE repeated the main sites as single points on r²SCAN's structures, at 360 and 360 eV. The structures were scaled by 0.997 for PBEsol and 1.027 for RPBE, which brings the pure host to that functional's own volume. There is no spin–orbit coupling, and no vibration or temperature. Neighbours are listed out to 3.08 Å, or to 1.22 times the nearest one's distance if that is more.", "known_errors": "These segregation energies haven't been checked against measurements. Wider or longer cells, or denser k-meshes, moved the energies of ten substitutional solutes in nonmagnetic elemental metals by 0.005 eV (5%) on average, and at most by 0.02. Larger cells weren't tried in compounds. A search with three times the starts and no symmetry changed one of 13 cases drawn at random, none of them an interstitial, by over 0.01 eV. That was Ni in TiN, by 0.06, which can leave its site in several directions. A metal's expansion is an estimate, corrected by the finer mesh's stress and a guessed stiffness, and can differ by 0.05 Å from its relaxed structure's.", "doubts": ["Some of these results are doubtful; see the notes after them."], "segregation_energy_on_the_site_nearest_the_fault's_middle_eV": {"r2SCAN": -0.97, "PBEsol": -0.935, "RPBE": -0.872}, "agreement": "The methods agree on the sign. They span 0.098, or 11% of their mean size.", "sites": [{"height_ang": -0.75, "segregation_energy_eV": {"r2SCAN": -0.97, "PBEsol": -0.935, "RPBE": -0.872}, "r2SCAN": {"without_the_guest": {"neighbours_ang": "2 Cu at 2.328, 1 Cu at 2.465, 4 Cu at 2.476, 2 Cu at 2.528, 2 Cu at 2.932", "bader_charge_e": -0.02}, "neighbours_ang": "1 Cu at 2.583, 1 Cu at 2.588, 2 Cu at 2.762, 4 Cu at 2.774, 1 Cu at 2.838, 2 Cu at 2.959", "move_off_the_site_ang": 0.21, "bader_charge_e": 1.23, "segregation_on_the_coarser_mesh_eV": -1.013}}, {"height_ang": -1.9, "segregation_energy_eV": {"r2SCAN": -0.526, "PBEsol": -0.507, "RPBE": -0.491}, "r2SCAN": {"without_the_guest": {"neighbours_ang": "4 Cu at 2.476, 2 Cu at 2.528, 4 Cu at 2.551, 1 Cu at 2.557, 2 Cu at 2.932", "bader_charge_e": 0.01}, "neighbours_ang": "2 Cu at 2.708, 4 Cu at 2.740, 2 Cu at 2.797, 2 Cu at 2.811, 2 Cu at 2.881, 1 Cu at 2.904", "move_off_the_site_ang": 0.24, "bader_charge_e": 1.18, "segregation_on_the_coarser_mesh_eV": -0.544}}, {"height_ang": -3.21, "segregation_energy_eV": {"r2SCAN": -0.113}, "r2SCAN": {"without_the_guest": {"neighbours_ang": "1 Cu at 2.465, 1 Cu at 2.514, 4 Cu at 2.520, 2 Cu at 2.528, 4 Cu at 2.551", "bader_charge_e": 0.0}, "neighbours_ang": "2 Cu at 2.690, 1 Cu at 2.705, 4 Cu at 2.735, 4 Cu at 2.746, 1 Cu at 2.760", "move_off_the_site_ang": 0.06, "bader_charge_e": 1.12, "segregation_on_the_coarser_mesh_eV": -0.116}}, {"height_ang": -9.52, "segregation_energy_eV": {"r2SCAN": -0.038}, "r2SCAN": {"without_the_guest": {"neighbours_ang": "12 Cu at 2.529", "bader_charge_e": 0.0}, "neighbours_ang": "2 Cu at 2.689, 8 Cu at 2.723, 2 Cu at 2.745", "move_off_the_site_ang": 0.0, "bader_charge_e": 1.1, "segregation_on_the_coarser_mesh_eV": -0.067}}, {"height_ang": 10.78, "role": "the reference", "stands_at_eV": 0.0, "r2SCAN": {"without_the_guest": {"neighbours_ang": "12 Cu at 2.529", "bader_charge_e": 0.0}, "neighbours_ang": "2 Cu at 2.689, 8 Cu at 2.723, 2 Cu at 2.745", "move_off_the_site_ang": 0.0, "bader_charge_e": 1.1}}], "relaxation_volume_at_the_reference_from_the_cell's_pressure_r2SCAN_ang3": 22.1, "clean_fault_r2SCAN": {"energy_mJ_per_m2": 772, "expansion_along_the_normal_ang": 0.07, "volume_for_each_site_ang3": 11.47}, "perfect_crystal_r2SCAN": {"space_group": "Fm-3m (225)", "unstrained_cell_to_which_the_indices_refer": {"a_ang": 3.576, "b_ang": 3.576, "c_ang": 3.576, "alpha": 90.0, "beta": 90.0, "gamma": 90.0}, "bulk_modulus_at_fixed_shape_and_sites_GPa": 162}, "structures_r2SCAN": {"about": "The atoms are those nearest the guest, in Å from it, with z along the fault's normal.", "cell_ang": [[5.057, -7.151, 0.0], [5.057, 7.151, 0.0], [0.0, -1.788, 21.56]], "at_a_height_of_-0.75_ang": ["La 0.000 0.000 0.000", "Cu 0.000 1.962 1.680", "Cu 0.000 -1.972 1.676", "Cu 2.745 -0.005 -0.305", "Cu -2.745 -0.005 -0.305", "Cu 1.373 1.839 -1.557", "Cu -1.373 1.839 -1.557", "Cu -1.369 -1.844 -1.560", "Cu 1.369 -1.844 -1.560", "Cu 0.000 -0.005 -2.838", "Cu 1.265 -0.005 2.675", "Cu -1.265 -0.005 2.675", "Cu 2.438 1.743 1.285", "Cu -2.438 1.743 1.285", "Cu -2.438 -1.751 1.286", "Cu 2.438 -1.751 1.286", "Cu 0.000 3.394 -0.216", "Cu 0.000 -3.401 -0.225", "Cu 2.542 -0.003 -2.744", "Cu -2.542 -0.003 -2.744", "Cu 0.000 -1.801 3.977", "Cu 0.000 1.794 3.981", "Cu 2.531 3.572 -0.196", "Cu -2.531 3.572 -0.196", "Cu 0.000 3.550 -2.732", "Cu 3.797 -0.003 2.386", "Cu -3.797 -0.003 2.386", "Cu 0.000 -3.559 -2.740", "Cu 1.262 1.776 -4.027", "Cu -1.262 1.776 -4.027"], "at_the_reference": ["La 0.000 0.000 0.000", "Cu 2.689 0.000 0.000", "Cu -2.689 0.000 0.000", "Cu 1.352 -1.912 1.388", "Cu 1.352 1.912 -1.388", "Cu -1.352 -1.912 1.388", "Cu -1.352 1.912 -1.388", "Cu 1.350 -1.910 -1.394", "Cu 1.350 1.910 1.394", "Cu -1.350 -1.910 -1.394", "Cu -1.350 1.910 1.394", "Cu 0.000 0.001 -2.745", "Cu 0.000 -0.001 2.745", "Cu 0.000 3.534 0.005", "Cu 0.000 -3.534 -0.005", "Cu 2.517 0.001 -2.547", "Cu 2.517 -0.001 2.547", "Cu -2.517 0.001 -2.547", "Cu -2.517 -0.001 2.547", "Cu -2.528 -3.576 0.000", "Cu -2.528 3.576 0.000", "Cu 3.814 -1.812 1.288", "Cu 3.814 1.812 -1.288", "Cu -3.814 -1.812 1.288", "Cu -3.814 1.812 -1.288", "Cu 0.000 -3.595 2.588", "Cu 0.000 3.595 -2.588", "Cu 0.000 3.596 2.594", "Cu 0.000 -3.596 -2.594", "Cu 1.260 -1.787 3.881"]}, "notes_on_the_results": {"doubts": ["The two farthest sites differ by 0.038 eV, or 4% of the largest energy near the fault, so the reference is that uncertain."]}, "run_times": ["r²SCAN relaxation of the perfect crystal, in the DFT code (1 atoms): 12 s on 8 vCPUs (AMD EPYC).", "r²SCAN single points of the perfect crystal, in the DFT code (17 atoms): 338 s on 8 vCPUs (AMD EPYC).", "r²SCAN relaxations and single points along a slip, in the DFT code (17 atoms): 1,095 s on 16 vCPUs (AMD EPYC).", "a search of a guest's sites and forms on the learned potential PET-MAD (136 atoms): 47 s on 16 vCPUs (Intel Xeon).", "r²SCAN runs of the wide cell without a guest, in the DFT code, 2 runs (136 atoms): 215 to 1,100 s each on 16 vCPUs (Intel Xeon, Intel Xeon 6975P-C).", "r²SCAN relaxation and single point of a guest at one site, in the DFT code, 5 runs (136 atoms): 1,528 to 3,196 s each on 16 vCPUs (AMD EPYC, AMD EPYC 9755, Intel Xeon, Intel Xeon 6975P-C).", "PBEsol search for the perfect crystal's volume, in the DFT code (1 atoms): 4 s on 8 vCPUs (AMD EPYC).", "PBEsol single points on r²SCAN's structures, in the DFT code, 3 runs (136 atoms): 564 to 1,739 s each on 16 vCPUs (AMD EPYC, Intel Xeon, Intel Xeon 6975P-C).", "RPBE search for the perfect crystal's volume, in the DFT code (1 atoms): 6 s on 8 vCPUs (AMD EPYC).", "RPBE single points on r²SCAN's structures, in the DFT code, 3 runs (136 atoms): 706 to 1,861 s each on 16 vCPUs (Intel Xeon, Intel Xeon 6975P-C, Intel Xeon Platinum 8259CL)."]}